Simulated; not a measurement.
{"formula": "VMoN2", "space_group": "P6_3/mmc", "property": "magnetic ordering temperature, exchange couplings and magnons", "method": {"name": "r²SCAN linear response, with a classical Monte Carlo", "program": "The DFT code and UppASD 6.0.2"}, "notes": ["The spins are turned slightly, with all the electrons free to relax, and the energy is mapped on E = −Σ J e·e over pairs of unit vectors, so a positive J favours parallel spins.", "The model leaves out anisotropy, which can hold a collinear order against a small gain.", "The Curie–Weiss temperature is much rougher than an ordering temperature, and can have the wrong sign where couplings compete.", "A coupling's neighbours are the number of such pairs that an atom of its first site has, on average.", "The remaining notes are on the crystal's structure and ground state.", "r²SCAN can give a metal moments that are too large, or that the real one lacks, and can choose the wrong order."], "caution": "Some of these results are doubtful; see the notes after them.", "values": {"neel_temperature_K": null, "mean_field_temperature_K": null, "curie_weiss_temperature_K": -1610, "model_keeps_the_order": false, "magnon_bandwidth_meV": null, "mean_spins_with_what_they_induce_μB": {"V": 1.47}, "chief_couplings": [{"pair": "V–V", "distance_Å": 2.84, "neighbours": 2, "spins": "parallel", "J_meV": -124.9}, {"pair": "V–V", "distance_Å": 2.84, "neighbours": 4, "spins": "opposed", "J_meV": -60.4}, {"pair": "V–V", "distance_Å": 4.93, "neighbours": 6, "spins": "67% opposed", "J_meV": 2.0}, {"pair": "V–V", "distance_Å": 5.42, "neighbours": 2, "spins": "parallel", "J_meV": 4.4}, {"pair": "V–V", "distance_Å": 5.69, "neighbours": 2, "spins": "parallel", "J_meV": 32.0}, {"pair": "V–V", "distance_Å": 5.69, "neighbours": 4, "spins": "parallel", "J_meV": 3.8}, {"pair": "V–V", "distance_Å": 7.53, "neighbours": 4, "spins": "parallel", "J_meV": 3.3}, {"pair": "V–V", "distance_Å": 7.53, "neighbours": 4, "spins": "opposed", "J_meV": -1.3}, {"pair": "V–V", "distance_Å": 7.53, "neighbours": 4, "spins": "opposed", "J_meV": 0.0}, {"pair": "V–V", "distance_Å": 8.53, "neighbours": 2, "spins": "parallel", "J_meV": -7.7}, {"pair": "V–V", "distance_Å": 8.53, "neighbours": 4, "spins": "opposed", "J_meV": -2.0}, {"pair": "V–V", "distance_Å": 17.07, "neighbours": 2, "spins": "parallel", "J_meV": -6.5}, {"pair": "V–V", "distance_Å": 17.07, "neighbours": 4, "spins": "parallel", "J_meV": 0.0}]}, "structure": {"cell": {"a": 2.845, "c": 10.847}, "sites": [["V", "2a", 0, 0, 0], ["Mo", "2b", 0, 0, 0.25], ["N", "4f", "1/3", "2/3", 0.1238]], "relaxed_in": "r²SCAN", "starting_structure": "a guess, made by putting other elements into another crystal's structure, and relaxing or resizing it with learned potentials"}, "ground_state": {"method": "r²SCAN", "program": "dft", "energy_above_hull_meV_per_atom": 38, "magnetic_order": "antiferromagnetic"}, "notes_on_the_results": {"notes": ["The state that began with all its spins parallel has lost its moments, and lies 107 meV per spin above this order in r²SCAN, which is far less than parallel spins do in the model. So its spins don't follow the model, and none of these values can be relied on.", "In this calculation it is a metal.", "All of one atom's couplings add up to: V +80.2 meV. In such a sum each counts as positive where it favours this order. The model fades them out between 12 and 24 Å, and each sum is of the faded ones, though the chief couplings are given whole. Pairs that the crystal's symmetry relates have different couplings in this order, which no Heisenberg model on a rigid lattice would give. The couplings are therefore averaged, and then add up to: V +246 meV. In the model, parallel spins lie 331 meV per spin above this order, with the structure held.", "Cooled in UppASD, the model ends in a spiral or canted state, 2.0 meV per spin below this order. That gain is 1.6% of the cooled state's energy. In that state the V–V pairs at 2.84 Å that are parallel in this order have a mean cosine of +0.81, and the V–V pairs at 5.69 Å that are parallel in this order have a mean cosine of +0.64. That is for the averaged couplings. With those that were calculated, a small turn lowers this order's energy markedly, so a canted state or another order may lie lower.", "In a classical Monte Carlo (UppASD) the cooled state orders at 329 K, against 967 K in mean field. Since that state isn't the collinear order that was calculated, neither of its temperatures is given as a value. Couplings from small turns may not hold so far from the calculated order, so they suggest only that turning some spins would lower it.", "The response is on a k-mesh of 648 points, with a smearing of 0.1 eV.", "A metal's distant couplings converge slowly. In our test on 142 metals of up to 16 atoms, by the force theorem, a k-mesh 1.5 times as fine, with the couplings faded out by 36 Å, changed the mean-field temperature by a median 1%. It changed those stiffnesses and magnon speeds that we would give as values by a median 3%, and one in ten by over 14%, and it reversed the order's stability against small turns in 9 of the metals.", "The remaining notes are on the crystal's structure and ground state.", "In its magnetic order, a distortion shifts atoms by up to 0.01 Å, which is averaged out in the structure that is given."]}, "run_times": {"this_property": ["r²SCAN single point (16 atoms, 96 k-points, spin-polarised, light settings): 10 s on 4 vCPUs (AMD EPYC).", "r²SCAN single point with exchange couplings (16 atoms, 648 k-points, spin-polarised): 8.4 min on 16 vCPUs (Intel Xeon).", "UppASD, classical Heisenberg Monte Carlo temperature scan with the model's ground state (4 spins and 3,072 couplings per cell, supercells of some thousands of spins): 12 min on 4 vCPUs (AMD EPYC).", "Together these used 3.0 vCPU-hours."]}}